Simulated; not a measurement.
{"property": "local vibrational modes of a defect", "host": "wurtzite GaN", "formula": "GaN", "defect": "Ca on a site of Ga paired with an interstitial Be", "symbol": "Ca_Ga–Be_i", "charge": "+1", "space_group_of_the_host": "P6_3mc", "series": ["Local modes of an interstitial Be paired with another defect, in wurtzite GaN", "Local modes of Ca_Ga–Be_i in wurtzite GaN, by charge", "Local modes of Ca_Ga–Be_i(+1) across hosts"], "method": "Every value is calculated by DFT, and not measured, in the plane-wave PAW program VASP 6.6.1, and is in the meta-GGA r²SCAN unless it's under another method's name. The cell has 72 sites, on the lattice of r²SCAN in our DFT code, with one mean-value k-point, a cutoff of 500 eV and the PAW files Be, Ca_sv_GW, Ga_d_GW and N_GW_new. Its charge has a uniform background, and its forces no correction for that. Each run began with a rough one in PBEsol, from neutral atoms, whose mismatch in charge can set off a BRMIX warning there. The form and spin that it starts from were the lowest at this charge in HSE06, in a search of many sites, shapes and spins in our DFT code, on an earlier build, in which this charge is stable for some Fermi levels. That leaves out states whose carrier spreads into the host's bands. Such a search misses a lower form in about 4% of cases. r²SCAN relaxed that start, and moved the light atom (Be#1) by ±0.02 Å along three axes. The other force constants began as the perfect supercell's in r²SCAN, with guessed springs for new bonds. Those that a local mode needs were then calculated, by further moves along it, until at least 95% of it lay along calculated moves. That analysis is by our own code. To compare methods, the screened hybrid HSE06 and the GGAs PBEsol and RPBE were each set to relax the defect in that cell, and to move it there along the highest of those modes, up to three (only the highest of a degenerate set), allowing for a small change in their shape. All keep that one lattice. Each method's own would change its values. There is no dispersion term, spin–orbit coupling, temperature or zero-point expansion of the lattice.", "lab_check": "For modes of heavier atoms, r²SCAN passed a check against 45 measured lines in semiconductors, with none in an oxide. It found no mode for one. Its harmonic values of the rest were 2.0% off on average and 9% at worst, and its changes between defects in one host were 8% off, with the right sign in 269 of the 270 that were over 3%. HSE06 was about 2% off, and PBEsol and RPBE 3 to 4% too low. Over both H and heavier atoms, 45 isotope shifts were 4.6% off. Most of the measured lines were read in abstracts, reviews and tables, and no mode in a gap of the host's bands was among them.", "known_error": "In 95 defects in oxides, nitrides and other crystals with wide gaps, a cell of about twice this size changed local modes by 0.5% on average and 2.6% at most, but for one that relaxed otherwise. A 2×2×2 k-mesh changed those of about 120 defects by 0.2% on average and 3% at most. Harder PAW files at 950 eV changed 115 defects' modes by 0.5% on average and 7% at most. Moving every atom changed three defects' by at most 0.2%. A mode near a band's edge can count as local in one cell and not in another, and one can be missed if it's weakly localised, above all in a gap, or if it lies mostly on a displaced neighbour. Under 1,000 cm⁻¹ HSE06's values, which come from its forces, are now and then rough. ", "definitions": "A local mode here lies outside the perfect crystal's phonon bands (over 1% above their top, or in a gap and 2.5% clear of them), and has at least 30% of its kinetic energy on the light atoms and their neighbours. The defect's other atoms may have modes of their own, which are given apart, and only where they were calculated and lie over 2% above the bands. The point group is that of the atoms within about 3 Å of the defect, to 0.05 Å. Modes that it makes degenerate are given as one, at their mean, since the cell's shape and its k-points can split them, and can lower the point group too. Wavenumbers are harmonic unless they're called anharmonic, and are for each element's commonest isotope. Whether a mode shows in infrared absorption or Raman scattering isn't calculated. A light atom's force constants and own wavenumbers are with every other atom held, along its three principal axes, and aren't lines of a spectrum. Its quartiles are those of the wavenumbers among which its kinetic energy along that axis is shared once all atoms move. Inside the host's bands these are rough, since they rest mostly on the perfect crystal's force constants, and are no sharp lines. A small v is a vacancy.", "notes": ["It may have further local modes, whose calculation didn't settle."], "structure_in_r²SCAN": {"shape": "One Ca lies on a 4-fold site of Ga, with 4 N at 2.20 to 2.28 Å. One Be lies between the sites, with 3 N at 1.59 to 1.67 Å and 5 Ga at 2.20 to 2.52 Å. Those two atoms are 3.85 Å apart.", "point_group": "C1, but within 0.15 Å of Cs", "atoms_Å": {"Be#1": "0.000 0.000 0.000", "N#2": "-1.363 0.788 0.188", "N#3": "1.387 0.893 0.282", "N#4": "-0.088 -1.648 0.286", "Ga#5": "1.645 -0.957 1.101", "Ga#6": "-0.107 2.050 1.041", "Ga#7": "-1.839 -0.931 1.038", "Ga#8": "-0.148 -1.815 -1.746", "Ga#9": "1.500 1.024 -1.753", "Ca#10": "-3.242 1.902 0.845", "N#11": "1.439 -0.842 -2.283", "N#12": "-3.325 1.919 3.080", "N#13": "-3.333 1.921 -2.219", "N#14": "-3.335 4.019 0.219"}, "largest_force_left_eV/Å": 0.007}, "electrons_in_r²SCAN": {"net_spin_μB": 0, "least_gap_within_one_spin_at_the_k_point_eV": 3.42, "energies_of_other_net_spins_above_it_unrelaxed_eV": {"2 μB": 3.44}}, "top_of_the_host's_phonon_bands_in_r²SCAN": "742 cm⁻¹, from the force constants of a perfect cell of 156 sites. Those lack the long-range field of the longest longitudinal optical waves, which may lie higher, or in a gap. Without that field a gap among the optical bands can also close, and a mode in it then isn't listed.", "local_modes": [{"r²SCAN_wavenumber_cm⁻¹": 1005, "degeneracy": 1, "lies": "35% above the host's phonon bands", "motion": "It mainly stretches N#2–Be#1.", "shares_of_its_kinetic_energy": {"Be#1": 0.67, "N#2": 0.29}, "moves_for_a_longest_of_1": {"Be#1": "0.87 -0.50 0.02", "N#2": "-0.45 0.26 0.03", "N#3": "-0.08 -0.02 -0.02", "N#4": "-0.03 0.08 -0.02"}, "changes_of_bonds_with_those_moves": {"Be#1–N#2": 1.51, "Be#1–N#3": -0.53, "Be#1–N#4": -0.53, "Be#1–Ga#5": -0.91, "Be#1–Ga#6": 0.49, "Be#1–Ga#7": 0.49, "Be#1–Ga#8": -0.3, "Be#1–Ga#9": -0.3}, "direction_of_Be#1's_move": "89° from the c axis", "isotopes_in_r²SCAN": [{"change": "¹⁵N in place of ¹⁴N at N#2", "wavenumber_cm⁻¹": 996, "shift_cm⁻¹": -9.4}], "by_method_cm⁻¹": {"r²SCAN": 1005, "HSE06": 1012, "PBEsol": 977, "RPBE": 985}, "methods'_range_as_%_of_their_mean": 3.5}, {"r²SCAN_wavenumber_cm⁻¹": 825, "degeneracy": 1, "lies": "11% above the host's phonon bands", "shares_of_its_kinetic_energy": {"Be#1": 0.55, "N#3": 0.14, "N#4": 0.14}, "moves_for_a_longest_of_1": {"Be#1": "-0.50 -0.87 -0.01", "N#2": "0.04 0.08 0.00", "N#3": "0.33 0.23 0.06", "N#4": "0.03 0.40 -0.06", "N#11": "0.04 0.07 0.00"}, "changes_of_bonds_with_those_moves": {"Be#1–N#3": 1.29, "Be#1–N#4": -1.28, "Be#1–Ga#6": 0.78, "Be#1–Ga#7": -0.78, "Be#1–Ga#8": -0.68, "Be#1–Ga#9": 0.67}, "direction_of_Be#1's_move": "90° from the c axis", "by_method_cm⁻¹": {"r²SCAN": 825, "HSE06": 841, "PBEsol": 815, "RPBE": 825}, "methods'_range_as_%_of_their_mean": 3.2}, {"r²SCAN_wavenumber_cm⁻¹": 756, "degeneracy": 1, "lies": "2% above the host's phonon bands, but so near them that the longest longitudinal optical waves, which the cell lacks, may reach it", "motion": "It's mostly a motion of other atoms, with under a tenth of its kinetic energy on Be#1.", "shares_of_its_kinetic_energy": {"N#3": 0.21, "N#4": 0.19, "N#2": 0.14, "N#14": 0.07, "Be#1": 0.02}, "moves_for_a_longest_of_1": {"Be#1": "-0.31 0.15 -0.16", "N#2": "-0.72 0.35 -0.02", "N#3": "0.90 0.42 0.11", "N#4": "0.06 -0.94 0.12", "Ga#5": "-0.05 0.03 0.06", "Ga#7": "0.04 0.04 -0.01", "Ga#9": "-0.06 -0.02 0.02", "Ca#10": "0.08 -0.06 -0.03", "N#11": "0.20 -0.05 -0.10", "N#12": "-0.15 0.10 0.07", "N#13": "-0.09 0.03 -0.06", "N#14": "-0.29 0.27 0.41"}, "changes_of_bonds_with_those_moves": {"Be#1–N#2": 0.46, "Be#1–N#3": 1.19, "Be#1–N#4": 1.11, "Be#1–Ga#5": 0.36, "Be#1–Ga#6": -0.12, "Be#1–Ga#7": -0.17}, "by_method_cm⁻¹": {"r²SCAN": 756, "HSE06": 761, "PBEsol": 731, "RPBE": 742}, "methods'_range_as_%_of_their_mean": 4.0}, {"r²SCAN_wavenumber_cm⁻¹": 524, "degeneracy": 1, "lies": "in the gap between the host's phonon bands, from 342 to 538 cm⁻¹", "shares_of_its_kinetic_energy": {"N#13": 0.19, "N#12": 0.19, "Be#1": 0.15, "N#3": 0.07, "N#4": 0.06, "N#11": 0.05, "Ga#5": 0.03, "N#2": 0.03}, "moves_for_a_longest_of_1": {"Be#1": "-0.12 0.01 -0.99", "N#2": "-0.13 0.05 -0.31", "N#3": "-0.39 0.35 -0.06", "N#4": "-0.46 0.12 0.18", "Ga#5": "0.13 -0.08 0.03", "Ga#8": "0.03 0.04 -0.02", "Ga#9": "-0.02 -0.06 0.00", "Ca#10": "0.02 -0.03 -0.12", "N#11": "0.01 0.00 0.45", "N#12": "-0.03 0.04 0.89", "N#13": "0.01 0.06 0.89", "N#14": "-0.01 0.15 0.02"}, "changes_of_bonds_with_those_moves": {"Be#1–N#2": 0.11, "Be#1–N#3": 0.12, "Be#1–N#4": 0.11, "Be#1–Ga#5": 0.74, "Be#1–Ga#6": 0.46, "Be#1–Ga#7": 0.37, "Be#1–Ga#8": -0.71, "Be#1–Ga#9": -0.65}}, {"r²SCAN_wavenumber_cm⁻¹": 513, "degeneracy": 1, "lies": "in the gap between the host's phonon bands, from 342 to 538 cm⁻¹", "shares_of_its_kinetic_energy": {"N#13": 0.18, "N#2": 0.15, "N#3": 0.15, "Be#1": 0.1, "N#12": 0.07, "N#4": 0.07, "N#11": 0.07}, "moves_for_a_longest_of_1": {"Be#1": "-0.16 0.07 0.91", "N#2": "-0.04 0.04 0.92", "N#3": "0.28 -0.36 -0.79", "N#4": "0.38 -0.05 -0.46", "Ga#5": "-0.06 0.03 0.03", "Ga#6": "-0.06 -0.03 -0.03", "Ga#7": "0.01 0.06 -0.04", "Ga#8": "-0.06 -0.04 0.04", "Ga#9": "0.01 0.08 0.06", "Ca#10": "0.14 -0.05 -0.10", "N#11": "0.16 -0.12 -0.57", "N#12": "0.03 0.01 0.63", "N#13": "0.04 0.07 1.00", "N#14": "0.01 0.06 0.04"}, "changes_of_bonds_with_those_moves": {"Be#1–N#2": -0.11, "Be#1–N#3": -0.15, "Be#1–N#4": -0.15, "Be#1–Ga#5": -0.36, "Be#1–Ga#6": -0.52, "Be#1–Ga#7": -0.57, "Be#1–Ga#8": 0.68, "Be#1–Ga#9": 0.7}}, {"r²SCAN_wavenumber_cm⁻¹": 500, "degeneracy": 1, "lies": "in the gap between the host's phonon bands, from 342 to 538 cm⁻¹", "shares_of_its_kinetic_energy": {"N#4": 0.23, "N#3": 0.2, "Be#1": 0.14, "N#2": 0.08, "Ga#5": 0.06, "N#11": 0.05, "N#13": 0.04}, "moves_for_a_longest_of_1": {"Be#1": "-0.41 0.31 -0.85", "N#2": "-0.37 0.44 -0.08", "N#3": "-0.17 -0.18 -0.91", "N#4": "-0.53 0.40 -0.75", "Ga#5": "0.16 -0.07 0.16", "Ga#6": "-0.02 0.01 0.05", "Ga#7": "0.00 -0.03 0.05", "Ga#8": "0.00 0.03 0.08", "Ga#9": "-0.04 0.00 0.09", "Ca#10": "0.13 -0.07 0.00", "N#11": "0.04 -0.05 -0.45", "N#12": "0.02 0.00 -0.19", "N#13": "-0.04 -0.04 -0.42", "N#14": "0.01 0.05 -0.09"}, "changes_of_bonds_with_those_moves": {"Be#1–N#2": 0.13, "Be#1–Ga#5": 1.1, "Be#1–Ga#6": 0.12, "Be#1–Ga#7": 0.21, "Be#1–Ga#8": -0.46, "Be#1–Ga#9": -0.56}}, {"r²SCAN_wavenumber_cm⁻¹": 500, "degeneracy": 1, "lies": "in the gap between the host's phonon bands, from 342 to 538 cm⁻¹", "motion": "It's mostly a motion of other atoms, with under a tenth of its kinetic energy on Be#1.", "shares_of_its_kinetic_energy": {"N#4": 0.33, "N#3": 0.32, "N#2": 0.16, "Be#1": 0.05}, "moves_for_a_longest_of_1": {"Be#1": "0.25 0.34 0.23", "N#2": "0.39 0.57 0.02", "N#3": "0.80 -0.55 0.15", "N#4": "-0.90 0.35 0.27", "Ga#5": "0.00 0.06 -0.03", "Ga#6": "-0.07 -0.05 -0.03", "Ga#7": "0.01 -0.08 0.00", "Ga#8": "0.04 -0.03 -0.05", "N#11": "-0.04 -0.04 0.14", "N#13": "-0.01 -0.02 0.08"}, "changes_of_bonds_with_those_moves": {"Be#1–Ga#5": -0.2, "Be#1–Ga#6": -0.45, "Be#1–Ga#7": 0.26, "Be#1–Ga#8": 0.46, "Be#1–Ga#9": -0.14}}, {"r²SCAN_wavenumber_cm⁻¹": 482, "degeneracy": 1, "lies": "in the gap between the host's phonon bands, from 342 to 538 cm⁻¹", "shares_of_its_kinetic_energy": {"Be#1": 0.27, "N#2": 0.21, "N#3": 0.17, "N#4": 0.12, "Ca#10": 0.06, "Ga#6": 0.05, "Ga#7": 0.04}, "moves_for_a_longest_of_1": {"Be#1": "-0.55 0.34 0.77", "N#2": "-0.61 0.32 0.19", "N#3": "-0.51 0.20 0.30", "N#4": "-0.22 0.40 0.30", "Ga#5": "0.04 -0.03 0.00", "Ga#6": "0.04 -0.13 -0.07", "Ga#7": "0.11 0.04 -0.06", "Ga#8": "-0.02 -0.06 -0.05", "Ga#9": "0.05 0.04 -0.05", "Ca#10": "0.18 -0.11 -0.07", "N#11": "0.01 -0.01 0.06", "N#13": "0.01 0.00 -0.12"}, "changes_of_bonds_with_those_moves": {"Be#1–N#3": -0.12, "Be#1–N#4": -0.16, "Be#1–Ga#5": 0.22, "Be#1–Ga#6": -0.82, "Be#1–Ga#7": -0.77, "Be#1–Ga#8": 0.82, "Be#1–Ga#9": 0.8}, "direction_of_Be#1's_move": "40° from the c axis"}, {"r²SCAN_wavenumber_cm⁻¹": 477, "degeneracy": 1, "lies": "in the gap between the host's phonon bands, from 342 to 538 cm⁻¹", "shares_of_its_kinetic_energy": {"N#3": 0.32, "N#4": 0.3, "Be#1": 0.17, "Ga#7": 0.05, "Ga#6": 0.04}, "moves_for_a_longest_of_1": {"Be#1": "0.48 0.74 -0.10", "N#2": "0.14 0.14 -0.01", "N#3": "0.43 0.90 -0.05", "N#4": "0.58 0.78 -0.07", "Ga#6": "0.01 -0.14 -0.05", "Ga#7": "-0.15 -0.07 0.07", "Ga#8": "-0.02 -0.04 -0.04", "Ga#9": "-0.04 -0.05 0.05"}, "changes_of_bonds_with_those_moves": {"Be#1–Ga#6": -0.74, "Be#1–Ga#7": 0.91, "Be#1–Ga#8": 0.55, "Be#1–Ga#9": -0.74}}], "modes_above_the_bands_on_the_defect's_other_atoms": [{"r²SCAN_wavenumber_cm⁻¹": 766, "atom_with_the_largest_share": "N (33%), 5.2 Å from the nearest light atom, with Ga at 1.88 Å, Ga at 1.88 Å, Ga at 1.88 Å and Ca at 2.20 Å"}, {"r²SCAN_wavenumber_cm⁻¹": 758, "atom_with_the_largest_share": "N (22%), 5.2 Å from the nearest light atom, with Ga at 1.88 Å, Ga at 1.88 Å, Ga at 1.88 Å and Ca at 2.20 Å"}], "light_atoms_in_r²SCAN": [{"atom": "Be#1", "neighbours_Å": {"N#2": 1.586, "N#3": 1.673, "N#4": 1.675, "Ga#5": 2.199, "Ga#6": 2.302, "Ga#7": 2.308, "Ga#8": 2.523, "Ga#9": 2.524}, "principal_axes": [{"axis": "-0.86 0.50 -0.04", "force_constant_eV/Å²": 25.4, "own_wavenumber_cm⁻¹": 876, "quartiles_cm⁻¹": [560, 1010, 1010]}, {"axis": "0.50 0.86 0.01", "force_constant_eV/Å²": 16.6, "own_wavenumber_cm⁻¹": 707, "quartiles_cm⁻¹": [500, 830, 830]}, {"axis": "-0.04 0.02 1.00", "force_constant_eV/Å²": 8.73, "own_wavenumber_cm⁻¹": 513, "quartiles_cm⁻¹": [480, 510, 560]}]}], "bonds_by_method_Å": {"Be#1–N#2": {"r²SCAN": 1.586, "HSE06": 1.589, "PBEsol": 1.601, "RPBE": 1.6}}, "host_crystal": {"primitive_cell_Å": ["3.1839 0.0000 0.0000", "-1.5920 2.7574 0.0000", "0.0000 0.0000 5.1846"], "supercell_matrices": {"72 sites": [[-2, 1, 1], [2, -1, 1], [3, 3, 1]]}}, "run_times": ["r²SCAN relaxation, force constants and local modes, in VASP, in the small cell (73 atoms): 11,157 s on 16 vCPUs (Intel Xeon).", "HSE06 relaxation and displacements, in VASP, in the small cell (73 atoms): 1,734 s on 32 vCPUs (Intel Xeon).", "PBEsol relaxation and displacements, in VASP, in the small cell (73 atoms): 909 s on 16 vCPUs (AMD EPYC).", "RPBE relaxation and displacements, in VASP, in the small cell (73 atoms): 686 s on 16 vCPUs (Intel Xeon).", "r²SCAN single point at another spin, in VASP, in the small cell (73 atoms): 338 s on 16 vCPUs (Intel Xeon)."]}